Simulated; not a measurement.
{"formula": "CaHfSe3", "space_group": "P6_3/mmc", "property": "Bader charges", "method": {"name": "r²SCAN+rVV10, with Bader's analysis of the density", "program": "our DFT code", "known_error": "In our tests on over 100 crystals, our DFT code's and VASP's mean charges of an element differed by 0.01 e in the median, and by about 0.3 e at most, in perchlorates, where our DFT code's match a calculation with all the electrons."}, "notes": ["A Bader charge is not an oxidation state: in a salt it's usually smaller, and in an alloy it also counts how the atoms share the space.", "Our own script averages the atoms' charges, and gives any maximum of the density on a bond between two like atoms of a non-metal or metalloid to those atoms.", "Electrons between the atoms, as in an electride, count as an atom's unless the density has a maximum there.", "The values leave out spin–orbit coupling."], "caution": "The crystal's structure or ground state is in some doubt; see the notes after the results.", "structure": {"cell": {"a": 6.953, "c": 6.274}, "sites": [["Ca", "2c", "1/3", "2/3", 0.25], ["Hf", "2a", 0, 0, 0], ["Se", "6h", 0.8238, 0.6476, 0.25]], "relaxed_in": "r²SCAN+rVV10", "starting_structure": "a guess, made by putting other elements into a known structure and scaling its cell"}, "values": {"mean_charges_e": {"Ca": 1.64, "Hf": 2.01, "Se": -1.21}, "mean_basin_volumes_Å3": {"Ca": 17.4, "Hf": 12.6, "Se": 33.8}}, "ground_state": {"method": "r²SCAN+rVV10", "program": "our DFT code", "energy_above_hull_meV_per_atom": 359, "magnetic_order": "none"}, "notes_on_the_results": {"notes": ["The remaining notes are on the crystal's structure and ground state.", "The ground state's bands, in r²SCAN+rVV10, touch or overlap only slightly, and that functional can close a real gap."]}, "run_times": {"this_property": ["Our DFT code, r²SCAN+rVV10 single point with Bader charges (10 atoms, 392 k-points): 37 s on 4 vCPUs (AMD EPYC)."]}}